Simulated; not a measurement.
{"property": "how strain changes a point defect's energies", "host": "β-Ga2O3", "formula": "Ga2O3", "defect": "Ag on a site of Ga", "symbol": "Ag_Ga", "method": "Plane-wave PAW DFT, in a supercell of 170 sites with one k-point away from Γ, Gaussian smearing of 0.01 eV and no symmetry, at 0 K and without vibrations, dispersion or spin–orbit coupling. Each charge starts from its own lowest site, structure and spin, which a search of many sites, rebonded shapes and random moves had found in r²SCAN and HSE06, without strain. HSE06 relaxed the atoms to 0.005 eV/Å without strain, and to 0.01 at each strain of the series. DD-r²SCAN and r²SCAN each moved the atoms again, without strain. Each method has its own lattice and elastic constants, and its cutoff's middle is 510 eV in HSE06, 570 eV in DD-r²SCAN and 570 eV in r²SCAN. DD-r²SCAN is a dielectric-dependent global hybrid on r²SCAN, whose 26.5% of exact exchange is the inverse of r²SCAN's optical permittivity. G₀W₀ gives only the slope of the host's gap, on r²SCAN's orbitals and lattice and among 4×2×2 k-points, and warned that its gap or screening isn't converged. Each relaxed cell was searched for lower electronic states, with an open shell's net spin held. A strained one starts from the unstrained structure and magnetic order, so another form may come lower under strain. Dipoles come from the stress less the perfect supercell's, averaged over the defect's own symmetry. Charged formation energies have Kumagai and Oba's correction, with r²SCAN's static permittivity and its slope in the strain. Their dipoles take the band edge's own slope, in place of the program's estimated offset.", "known_error": "Against measurements, and as a share of their mean size, HSE06 missed the volumes of 12 dopants in Si, Ge, GaAs and diamond by 20% on average, the pressure shifts of 16 levels in Si, Ge, GaAs and InP by 19%, and the traceless dipoles of 6 defects in Si and diamond by 26%, with every clear sign right. Most of those levels' shifts are largely the band's own. No other host was checked, and so no oxide or nitride.", "definitions": "Strain and stress are positive in tension. The conventional cell's a lies along x and its b in the plane of x and y, and tensors are listed as xx, yy, zz, yz, xz and xy. The elastic dipole is minus the formation energy's slope in the strain, with the atoms' chemical potentials fixed. The relaxation volume is that energy's slope in the pressure, where 1 Å³ is 6.24 meV/GPa. It's the crystal's change of volume at a fixed number of sites. An atom's listed neighbours are only its nearest, and may leave out bonds that are over about a tenth longer. A charged defect's values depend on where its electrons go, and have the Fermi level tied to the valence band's top unless they name the conduction band. Where a strain splits either edge, dipoles and slopes take its mean, while the series takes the highest valence state and the lowest conduction one. Under biaxial strain the crystal is a film on the named plane with a free face, and under uniaxial stress a bar along the named direction with free sides, both by linear elasticity. The values hold only for the printed form and its copies under the host's symmetry. Any form on an unlike site or along an unlike bond wasn't strained, though it can lie close in energy and have slopes of the other sign.", "notes": ["By the search it can also take the charge -2 and +2, at which it wasn't strained.", "All the methods share a supercell and k-point that needn't have the host's symmetry. Where an unpaired electron has nearly equal orbitals to choose from, that can pick one or turn the dipole."], "host_crystal": {"space_group": "C2/m", "a_b_c_Å": {"HSE06": [12.279, 3.042, 5.808], "DD-r²SCAN": [12.163, 3.017, 5.77], "r²SCAN": [12.256, 3.04, 5.809]}, "β_in_HSE06_degrees": 103.8, "volume_per_atom_Å3": {"HSE06": 10.53, "DD-r²SCAN": 10.28, "r²SCAN": 10.51}, "bulk_modulus_GPa": {"HSE06": 181, "DD-r²SCAN": 197, "r²SCAN": 181}, "elastic_constants_in_HSE06_GPa": {"C11": 246, "C12": 127, "C13": 135, "C15": -19, "C22": 357, "C23": 81, "C25": 14, "C33": 358, "C35": 8, "C44": 52, "C46": 18, "C55": 76, "C66": 99}, "band_gap_eV": {"HSE06": 4.19, "DD-r²SCAN": 5.74, "r²SCAN": 3.02}, "gap_under_pressure_meV_per_GPa": {"HSE06": 46.3, "DD-r²SCAN": 44.7, "r²SCAN": 45.0, "G₀W₀": 53.8}, "dipole_to_add_per_unit_charge_for_the_conduction_band_in_HSE06_eV": [8.4, 7.8, 9.0, 0.0, -0.6, 0.0]}, "states": [{"charge": 1, "net_spin_μB": 1, "structure_in_HSE06": {"point_group_within_0.04_Å": "1", "in_words": "One Ag has 6 O at 1.98 to 2.22 Å, and lies on a site of Ga, which in the perfect crystal has 6 neighbours at a mean 2.00 Å. The largest moments, in μB, are 0.33 on O, 0.30 on Ag and 0.16 on O.", "nearest_atoms_Å": ["Ag 0.00 0.00 0.00", "O -1.93 0.00 -0.44", "O 1.89 -0.01 0.60", "O 0.35 -1.56 -1.20", "O -0.16 1.53 1.34", "O 0.44 1.67 -1.29", "O -0.14 -1.67 1.45"]}, "Bader_charges_and_volumes_in_HSE06": "Ag +1.47 e and 11.3 Å³; the perfect host's Ga +2.01 e and 7.7 Å³; the perfect host's O -1.34 e and 12.4 Å³", "elastic_dipole_eV": {"HSE06": [2.6, 7.9, 6.3, -2.5, 0.5, -0.5], "DD-r²SCAN": [2.9, 8.6, 6.6, -2.5, 0.7, -0.5], "r²SCAN": [2.8, 8.4, 6.9, -2.1, 0.4, -0.3]}, "relaxation_volume_Å3": {"HSE06": 4.6, "DD-r²SCAN": 4.5, "r²SCAN": 4.9}, "relaxation_volume_with_the_Fermi_level_at_the_conduction_band_Å3": {"HSE06": 12.0, "DD-r²SCAN": 11.7, "r²SCAN": 12.1}, "slopes_of_the_formation_energy": {"meV_per_%_of_biaxial_strain": {"(0 0 1)": {"HSE06": -68, "DD-r²SCAN": -74, "r²SCAN": -70}}, "meV_per_%_of_strain_under_uniaxial_stress": {"[1 0 0]": {"HSE06": 16, "DD-r²SCAN": 15, "r²SCAN": 18}}}}, {"charge": 0, "net_spin_μB": 2, "structure_in_HSE06": {"point_group_within_0.04_Å": "m", "in_words": "One Ag has 6 O at 2.08 to 2.18 Å, and lies on a site of Ga, which in the perfect crystal has 6 neighbours at a mean 2.00 Å. The largest moments, in μB, are 0.84 on Ag, 0.22 on O, 0.22 on O and 0.18 on O.", "nearest_atoms_Å": ["Ag 0.00 0.00 0.00", "O -2.03 0.00 -0.43", "O 0.42 1.66 -1.24", "O 0.42 -1.66 -1.24", "O 2.00 0.00 0.71", "O -0.14 -1.64 1.43", "O -0.14 1.64 1.43"]}, "Bader_charges_and_volumes_in_HSE06": "Ag +1.32 e and 12.2 Å³", "elastic_dipole_eV": {"HSE06": [7.1, 9.2, 7.6, 0.0, 0.9, 0.0], "DD-r²SCAN": [7.5, 9.8, 8.1, 0.0, 0.9, 0.0], "r²SCAN": [7.3, 9.7, 8.0, 0.0, 0.8, 0.0]}, "relaxation_volume_Å3": {"HSE06": 7.0, "DD-r²SCAN": 6.8, "r²SCAN": 7.3}, "slopes_of_the_formation_energy": {"meV_per_%_of_biaxial_strain": {"(0 0 1)": {"HSE06": -118, "DD-r²SCAN": -123, "r²SCAN": -122}}, "meV_per_%_of_strain_under_uniaxial_stress": {"[1 0 0]": {"HSE06": -23, "DD-r²SCAN": -24, "r²SCAN": -22}}}}, {"charge": -1, "net_spin_μB": 1, "structure_in_HSE06": {"point_group_within_0.04_Å": "1", "in_words": "One Ag has 6 O at 2.08 to 2.42 Å, and lies on a site of Ga, which in the perfect crystal has 6 neighbours at a mean 2.00 Å. The host's other largest moves are O by 0.42 Å and O by 0.32 Å. The largest moments, in μB, are 0.55 on Ag, 0.12 on O and 0.12 on O.", "nearest_atoms_Å": ["Ag 0.00 0.00 0.00", "O -2.05 -0.01 -0.38", "O 1.99 -0.02 0.79", "O 0.44 -1.73 -1.19", "O -0.13 1.68 1.49", "O 0.56 1.84 -1.28", "O -0.12 -1.81 1.59"]}, "Bader_charges_and_volumes_in_HSE06": "Ag +1.08 e and 13.5 Å³", "elastic_dipole_eV": {"HSE06": [9.7, 15.0, 11.1, -1.6, 0.2, -0.5], "DD-r²SCAN": [10.2, 16.1, 11.8, -1.5, 0.0, -0.5], "r²SCAN": [9.8, 15.4, 11.0, -1.3, 0.1, -0.3]}, "relaxation_volume_Å3": {"HSE06": 10.3, "DD-r²SCAN": 10.0, "r²SCAN": 10.4}, "relaxation_volume_with_the_Fermi_level_at_the_conduction_band_Å3": {"HSE06": 2.9, "DD-r²SCAN": 2.9, "r²SCAN": 3.2}, "slopes_of_the_formation_energy": {"meV_per_%_of_biaxial_strain": {"(0 0 1)": {"HSE06": -180, "DD-r²SCAN": -188, "r²SCAN": -183}}, "meV_per_%_of_strain_under_uniaxial_stress": {"[1 0 0]": {"HSE06": -18, "DD-r²SCAN": -17, "r²SCAN": -18}}}}], "levels": [{"transition": "(+1/0)", "above_the_valence_band_eV": {"HSE06": 1.04, "DD-r²SCAN": 1.52, "r²SCAN": 0.49}, "growth_of_its_distance_from_the_valence_band_meV_per_GPa": {"HSE06": 15, "DD-r²SCAN": 14, "r²SCAN": 15}, "growth_of_its_distance_from_the_conduction_band_meV_per_GPa": {"HSE06": 31, "DD-r²SCAN": 31, "r²SCAN": 30}}, {"transition": "(0/-1)", "above_the_valence_band_eV": {"HSE06": 2.29, "DD-r²SCAN": 2.98, "r²SCAN": 1.74}, "growth_of_its_distance_from_the_valence_band_meV_per_GPa": {"HSE06": 21, "DD-r²SCAN": 20, "r²SCAN": 19}, "growth_of_its_distance_from_the_conduction_band_meV_per_GPa": {"HSE06": 26, "DD-r²SCAN": 24, "r²SCAN": 26}}], "agreement_of_the_methods": "Each of the defect's volumes and slopes has 3 methods. Of the 15 that aren't close to zero, they agree on every sign, and their range is a median 6% of the largest size. They agree on the order of the charges' volumes.", "series_in_HSE06": {"hydrostatic_pressure": {"volume_change_%": [-1.5, 0.0, 1.5], "pressure_GPa": [2.8, 0.0, -2.63], "band_gap_eV": [4.316, 4.19, 4.065], "charge_+1": {"change_in_formation_energy_meV": [79, 0, -79], "the_same_at_the_conduction_band_meV": [205, 0, -204], "mean_distance_from_Ag_to_its_5_nearest_O_Å": [2.023, 2.032, 2.04]}, "charge_0": {"change_in_formation_energy_meV": [119, 0, -118], "mean_distance_from_Ag_to_its_6_nearest_O_Å": [2.121, 2.131, 2.141]}, "charge_-1": {"change_in_formation_energy_meV": [175, 0, -172], "mean_distance_from_Ag_to_its_5_nearest_O_Å": [2.176, 2.185, 2.195]}, "(+1/0)_above_the_valence_band_eV": [1.082, 1.041, 1.002], "(0/-1)_above_the_valence_band_eV": [2.343, 2.287, 2.232]}, "biaxial_strain_on_(0 0 1)": {"strain_%": [-2.0, -1.0, 0.0, 1.0, 2.0], "stress_GPa": [-7.17, -3.62, 0.0, 3.62, 7.17], "volume_change_per_unit_strain": 1.39, "band_gap_eV": [4.386, 4.293, 4.19, 4.038, 3.861], "rise_of_the_valence_top_beyond_its_mean_slope_meV": [-2, -1, 0, 41, 98], "charge_+1": {"change_in_formation_energy_meV": [127, 66, 0, -30, -49], "the_same_at_the_conduction_band_meV": [323, 169, 0, -182, -378], "mean_distance_from_Ag_to_its_5_nearest_O_Å": [2.017, 2.024, 2.032, 2.04, 2.048]}, "charge_0": {"change_in_formation_energy_meV": [226, 116, 0, -121, -246], "mean_distance_from_Ag_to_its_6_nearest_O_Å": [2.112, 2.121, 2.131, 2.141, 2.151]}, "charge_-1": {"change_in_formation_energy_meV": [340, 176, 0, -225, -473], "mean_distance_from_Ag_to_its_5_nearest_O_Å": [2.169, 2.177, 2.185, 2.195, 2.205]}, "(+1/0)_above_the_valence_band_eV": [1.141, 1.091, 1.041, 0.951, 0.845], "(0/-1)_above_the_valence_band_eV": [2.4, 2.347, 2.287, 2.183, 2.059]}, "uniaxial_stress_along_[1 0 0]": {"strain_%": [-1.0, 0.0, 1.0], "stress_GPa": [-1.6, 0.0, 1.59], "volume_change_per_unit_strain": 0.39, "band_gap_eV": [4.221, 4.19, 4.157], "charge_+1": {"change_in_formation_energy_meV": [-17, 0, 17], "the_same_at_the_conduction_band_meV": [14, 0, -16], "mean_distance_from_Ag_to_its_5_nearest_O_Å": [2.03, 2.032, 2.033]}, "charge_0": {"change_in_formation_energy_meV": [23, 0, -23], "mean_distance_from_Ag_to_its_6_nearest_O_Å": [2.129, 2.131, 2.132]}, "charge_-1": {"change_in_formation_energy_meV": [17, 0, -22], "mean_distance_from_Ag_to_its_5_nearest_O_Å": [2.185, 2.185, 2.187]}, "(+1/0)_above_the_valence_band_eV": [1.081, 1.041, 1.002], "(0/-1)_above_the_valence_band_eV": [2.281, 2.287, 2.288]}}, "run_times": ["HSE06 relaxation and search for lower states of the perfect supercell, in the DFT code (170 atoms): 29 s on one H200.", "HSE06 relaxation and search for lower states, in the DFT code, 3 runs (170 atoms): 29 to 34 s each on one H200.", "HSE06 relaxations and searches for lower states under strain of the perfect supercell, in the DFT code, 2 runs (170 atoms): 53 to 57 s each on one H200.", "HSE06 relaxations and searches for lower states under strain of the perfect supercell, in the DFT code (170 atoms): 91 s on one H100.", "HSE06 relaxations and searches for lower states under strain, in the DFT code, 3 runs (170 atoms): 168 to 239 s each on one H200.", "DD-r²SCAN relaxation and search for lower states of the perfect supercell, in the DFT code (170 atoms): 42 s on one H200.", "DD-r²SCAN relaxation and search for lower states, in the DFT code, 3 runs (170 atoms): 40 to 54 s each on one H200.", "r²SCAN relaxation and search for lower states of the perfect supercell, in the DFT code (170 atoms): 139 s on 8 vCPUs (AMD EPYC).", "r²SCAN relaxation and search for lower states, in the DFT code, 3 runs (170 atoms): 312 to 572 s each on 8 vCPUs (Intel Xeon)."]}